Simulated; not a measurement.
{"material": "F-43m CdSe(110) on C2/m As₂Te₃(201)", "family": "junctions of semiconductors and insulators", "design": {"substrate": "As2Te3", "film": "CdSe F-43m", "fit": 1}, "method": "One abrupt interface between two stoichiometric slabs in vacuum, at 0 K, with the film strained to the substrate. Indices are on the axes of each space group's standard setting. Each crystal was relaxed beforehand in r²SCAN+rVV10 in VASP. The learned potential PET-MAD ranked its faces and endings, and with D3 chose the arrangement, and but for magnetic metals and some other magnets set the film's thinning and inner displacements and each slab's far face, which DFT holds as they are. r²SCAN+rVV10 in our DFT code (PAW, 480 eV, dipole correction) relaxed up to 6 Å on each side of the interface, and the same atoms of each slab alone, for up to three pairs of endings. The values are those of the pair with the highest work of separation less the cost of its two cuts, which is the potential's less what the bare slabs gain in DFT. Band edges are those of the unstrained bulk crystals in HSE06, plus any spin–orbit shift from r²SCAN in VASP, lined up by the atoms' potentials in each slab's middle, and followed to the interface along any field there.", "check_against_measurements": {"summary": "The valence offsets were compared with published measurements on 103 pairs, whatever face was measured, and the conduction offsets on 40, many of them derived from measured gaps. They were 0.91 and 0.93 eV off (root mean square). Half of the valence offsets were within 0.38 eV, but 19 missed by over 1 eV, and the worst by 3.9 eV. Sorted afterwards, those with a face that is said to be made neutral by a partly filled plane, or with a warning of a field, did no better than predicting no change, and those with a gap of over 6 eV were about 1.2 eV off. The work and the dipole are unchecked. About a fifth of the library was added after this comparison: most of its magnets, ordered alloys and semimetals, every crystal of over 24 atoms, and those with Pr, Nd or a noble gas.", "properties": {"valence offset": {"bar": "missed, with a mean error in a change of 0.92 eV, against a bar of 0.35 and 1.76 for predicting no change", "least_change_taken_as_resolved": "0.95 eV"}, "conduction offset": {"bar": "missed, with a mean error in a change of 0.70 eV, against a bar of 0.35 and 1.42 for predicting no change", "least_change_taken_as_resolved": "0.95 eV"}}}, "known_limit": "Our DFT code often warns that a k-mesh, which is shifted off Γ, lacks the crystal's symmetry. For 107 bulk crystals with that warning, the HSE06 gaps were within 0.1 eV of VASP's. Its effect on the slabs is untested.", "warnings": ["Spin–orbit coupling may close or invert As₂Te₃'s gap, which these edges don't allow for, so they may be out by a few tenths of an eV.", "Nothing tests how far the two crystals would react in time, or whether this interface could be grown. Other faces, endings or oxygen contents can give very different values."], "substrate": {"formula": "As2Te3", "space_group": "C2/m", "lattice_lengths_A": [14.653, 4.022, 10.022], "face": "(201)", "cells_in_the_ending": 1, "outer_planes_before_relaxing": "Te, Te at 0.6 Å, AsTe at 1.3 Å, As at 1.9 Å", "on_the_relaxed_bare_face": "each element's outermost atom lies at a depth of 0.0 Å for Te and 1.4 Å for As", "hse06_gap_eV": 0.67, "r2scan_rvv10_gap_without_spin_orbit_coupling_eV": 0.57, "spin_orbit_coupling_included": true, "bare_ionisation_energy_eV": 4.98, "bare_electron_affinity_eV": 4.31}, "film": {"formula": "CdSe", "space_group": "F-43m", "lattice_lengths_A": [6.111, 6.111, 6.111], "face": "(110)", "cells_in_the_ending": 1, "outer_planes_before_relaxing": "CdSe, CdSe at 2.2 Å", "on_the_relaxed_bare_face": "each element's outermost atom lies at a depth of 0.0 Å for Se and 0.7 Å for Cd", "note": "The lattice lengths are the unstrained crystal's, and the bare levels the strained film's.", "hse06_gap_eV": 1.39, "r2scan_rvv10_gap_without_spin_orbit_coupling_eV": 1.01, "spin_orbit_coupling_included": true, "bare_ionisation_energy_eV": 6.15, "bare_electron_affinity_eV": 4.76}, "fit": "6 cells of CdSe(110) on 3 of As₂Te₃(201), with [001] along [010], in 155.4 Å² and 252 atoms; the film is strained by −0.6% and −1.3% in the plane and +1.1% along its normal", "values": {"valence_offset_eV": -0.71, "conduction_offset_eV": 0.02, "work_of_separation_J_per_m2": 0.26, "shortest_distance_across_A": 3.0, "interface_dipole_eV": 0.46, "alignment": "between types I and II, as the two conduction edges are nearly level"}, "standard_errors": {}, "definitions": {"valence_offset_eV": "The film's valence edge less the substrate's.", "conduction_offset_eV": "The film's conduction edge less the substrate's.", "work_of_separation_J_per_m2": "The energy to part the interface into two relaxed slabs, with the film still strained.", "shortest_distance_across_A": "The shortest distance between an atom of the substrate and one of the film.", "interface_dipole_eV": "How far joining raises the film's levels against the substrate's, from where a common vacuum level puts them."}, "search": ["the learned potential PET-MAD, with D3's dispersion, relaxed 32 placings, and has a work of separation of 0.28 J/m² for this one", "As₂Te₃ ends, before relaxing and in one cell of its face, in Te, Te at 0.6 Å, AsTe at 1.3 Å, As at 1.9 Å", "CdSe ends, before relaxing and in one cell of its face, in CdSe, CdSe at 2.2 Å"], "other_endings": [], "bonding": "shortest distance across 3.00 Å (Cd–Te, the film's atom first); contacts within 1.17 times their covalent radii and 0.7 Å of both atoms' shortest: Cd–Te 1.3 per nm² at 3.00–3.06 Å", "structure": {"cell_A": [[-12.065, 0.0, 0.0], [-6.032, -12.884, 0.0], [0.0, 0.0, 60.48]], "symbols": "Te Te As Te As As Te As Te Te Te Te As Te As As Te As Te Te Te Te As Te As As Te As Te Te Te Te As Te As As Te As Te Te Te Te As Te As As Te As Te Te Te Te As Te As As Te As Te Te Te Te As Te As As Te As Te Te Te Te As Te As As Te As Te Te Te Te As Te As As Te As Te Te Te Te As Te As As Te As Te Te Te Te As Te As As Te As Te Te Te Te As Te As As Te As Te Te Cd Se Cd Se Cd Se Cd Se Cd Se Cd Se Cd Se Cd Se Cd Se Cd Se Cd Se Cd Se Cd Se Cd Se Cd Se Cd Se Cd Se Cd Se Cd Se Cd Se Cd Se Cd Se Cd Se Cd Se Cd Se Cd Se Cd Se Cd Se Cd Se Cd Se Cd Se Cd Se Cd Se Cd Se Cd Se Cd Se Cd Se Cd Se Cd Se Cd Se Cd Se Cd Se Cd Se Cd Se Cd Se Cd Se Cd Se Cd Se Cd Se Cd Se Cd Se Cd Se Cd Se Cd Se Cd Se Cd Se Cd Se Cd Se Cd Se Cd Se Cd Se Cd Se Cd Se Cd Se Cd Se Cd Se", "substrate_atoms": 120, "positions_from_the_learned_potential_A": [[-14.07, -12.17, 7.32], [-12.06, -8.79, 7.88], [-12.05, -1.55, 8.62], [-14.08, -5.15, 8.58], [-12.07, -11.18, 9.16], [-14.08, -8.05, 9.76], [-2.0, -1.14, 10.37], [-12.06, -4.76, 10.36], [-14.07, -10.43, 11.06], [-12.06, -7.06, 11.65], [-2.01, -3.83, 12.97], [-12.06, -0.46, 13.61], [-14.08, -6.16, 14.21], [-12.06, -9.83, 14.35], [-12.06, -2.9, 14.89], [-12.06, -12.61, 15.46], [-12.06, -5.69, 16.0], [-14.08, -9.36, 16.14], [-2.01, -2.17, 16.74], [-14.08, -11.69, 17.38], [-12.06, -8.46, 18.65], [-14.08, -5.09, 19.29], [-12.06, -10.79, 19.89], [-12.06, -1.57, 20.03], [-14.08, -7.53, 20.57], [-12.06, -4.36, 21.14], [-14.08, -10.32, 21.68], [-2.01, -1.1, 21.82], [-12.06, -6.8, 22.42], [-2.01, -3.43, 23.06], [-12.04, -0.25, 24.39], [-11.98, -9.76, 24.97], [-12.06, -2.51, 25.71], [-14.08, -6.12, 25.54], [-12.06, -12.13, 26.29], [-14.02, -8.96, 26.83], [-2.03, -2.08, 27.5], [-12.12, -5.63, 27.33], [-14.09, -11.33, 28.19], [-12.16, -7.89, 28.65], [-10.05, -12.17, 7.32], [-8.04, -8.79, 7.88], [-8.03, -1.55, 8.62], [-10.06, -5.15, 8.58], [-8.04, -11.18, 9.16], [-10.06, -8.05, 9.76], [-10.04, -1.14, 10.37], [-8.04, -4.76, 10.36], [-10.05, -10.43, 11.06], [-8.04, -7.06, 11.65], [-10.05, -3.83, 12.97], [-8.04, -0.46, 13.61], [-10.05, -6.16, 14.21], [-8.04, -9.83, 14.35], [-8.04, -2.9, 14.89], [-8.04, -12.61, 15.46], [-8.04, -5.69, 16.0], [-10.05, -9.36, 16.14], [-10.05, -2.17, 16.74], [-10.05, -11.69, 17.38], [-8.04, -8.46, 18.65], [-10.05, -5.09, 19.29], [-8.04, -10.79, 19.89], [-8.04, -1.57, 20.03], [-10.05, -7.53, 20.57], [-8.04, -4.36, 21.14], [-10.05, -10.32, 21.68], [-10.05, -1.1, 21.82], [-8.04, -6.8, 22.42], [-10.05, -3.43, 23.06], [-8.02, -0.2, 24.42], [-8.06, -9.71, 24.99], [-8.03, -2.52, 25.68], [-10.02, -6.1, 25.71], [-8.05, -12.12, 26.3], [-10.07, -8.94, 26.93], [-10.02, -2.11, 27.48], [-8.05, -5.69, 27.52], [-10.0, -11.39, 28.14], [-8.02, -7.95, 28.83], [-6.03, -12.17, 7.32], [-16.08, -8.79, 7.88], [-4.01, -1.55, 8.62], [-6.04, -5.15, 8.58], [-16.09, -11.18, 9.16], [-6.04, -8.05, 9.76], [-6.02, -1.14, 10.37], [-4.02, -4.76, 10.36], [-6.03, -10.43, 11.06], [-4.02, -7.06, 11.65], [-6.03, -3.83, 12.97], [-4.02, -0.46, 13.61], [-6.03, -6.16, 14.21], [-16.09, -9.83, 14.35], [-4.02, -2.9, 14.89], [-16.09, -12.61, 15.46], [-4.02, -5.69, 16.0], [-6.03, -9.36, 16.14], [-6.03, -2.17, 16.74], [-6.03, -11.69, 17.38], [-4.02, -8.46, 18.65], [-6.03, -5.09, 19.29], [-16.09, -10.79, 19.89], [-4.02, -1.57, 20.03], [-6.03, -7.53, 20.57], [-4.02, -4.36, 21.14], [-6.03, -10.32, 21.68], [-6.03, -1.1, 21.82], [-4.02, -6.8, 22.42], [-6.03, -3.43, 23.06], [-4.05, -0.24, 24.41], [-16.14, -9.75, 24.96], [-4.03, -2.53, 25.72], [-6.1, -6.11, 25.71], [-16.09, -12.14, 26.32], [-6.01, -9.03, 26.78], [-6.06, -2.13, 27.48], [-3.98, -5.64, 27.32], [-6.06, -11.4, 28.13], [-3.92, -7.93, 28.55], [-9.99, -3.17, 52.42], [-11.21, -5.32, 53.16], [-12.53, -5.33, 50.9], [-2.0, -3.18, 50.72], [-9.55, -3.18, 48.55], [-11.09, -5.33, 48.64], [-12.52, -5.34, 46.42], [-1.99, -3.19, 46.42], [-9.51, -3.19, 44.24], [-11.04, -5.34, 44.24], [-12.52, -5.34, 42.05], [-1.99, -3.19, 42.05], [-9.51, -3.19, 39.87], [-11.04, -5.34, 39.87], [-12.52, -5.34, 37.69], [-1.99, -3.19, 37.69], [-9.55, -3.19, 35.56], [-11.11, -5.32, 35.44], [-12.45, -5.37, 33.13], [-1.97, -3.22, 33.31], [-9.89, -3.15, 31.62], [-11.09, -5.3, 30.89], [-3.95, -3.17, 52.42], [-5.18, -5.32, 53.16], [-6.5, -5.33, 50.9], [-8.03, -3.18, 50.72], [-3.52, -3.18, 48.55], [-5.05, -5.33, 48.64], [-6.49, -5.34, 46.42], [-8.02, -3.19, 46.42], [-3.47, -3.19, 44.24], [-5.01, -5.34, 44.24], [-6.49, -5.34, 42.05], [-8.02, -3.19, 42.05], [-3.47, -3.19, 39.87], [-5.01, -5.34, 39.87], [-6.49, -5.34, 37.69], [-8.02, -3.19, 37.69], [-3.46, -3.19, 35.52], [-5.04, -5.31, 35.47], [-6.51, -5.33, 33.24], [-8.02, -3.15, 33.39], [-3.92, -3.2, 31.62], [-5.27, -5.28, 30.93], [-3.95, -7.47, 52.42], [-5.18, -9.62, 53.16], [-6.5, -9.62, 50.9], [-8.03, -7.47, 50.72], [-3.52, -7.48, 48.55], [-5.05, -9.63, 48.64], [-6.49, -9.63, 46.42], [-8.02, -7.49, 46.42], [-15.54, -7.49, 44.24], [-5.01, -9.63, 44.24], [-6.49, -9.63, 42.05], [-8.02, -7.49, 42.05], [-15.54, -7.49, 39.87], [-5.01, -9.63, 39.87], [-6.49, -9.63, 37.69], [-8.02, -7.49, 37.69], [-3.49, -7.44, 35.53], [-4.98, -9.62, 35.54], [-6.56, -9.62, 33.44], [-8.05, -7.46, 33.39], [-3.95, -7.44, 31.55], [-5.28, -9.66, 31.18], [-9.99, -7.47, 52.42], [-11.21, -9.62, 53.16], [-12.53, -9.62, 50.9], [-14.06, -7.47, 50.72], [-9.55, -7.48, 48.55], [-11.09, -9.63, 48.64], [-12.52, -9.63, 46.42], [-14.06, -7.49, 46.42], [-9.51, -7.49, 44.24], [-11.04, -9.63, 44.24], [-12.52, -9.63, 42.05], [-14.06, -7.49, 42.05], [-9.51, -7.49, 39.87], [-11.04, -9.63, 39.87], [-12.52, -9.63, 37.69], [-14.06, -7.49, 37.69], [-9.56, -7.45, 35.55], [-11.05, -9.63, 35.52], [-12.55, -9.57, 33.34], [-14.1, -7.43, 33.31], [-9.65, -7.46, 31.32], [-11.13, -9.64, 31.18], [-16.02, -11.76, 52.42], [-11.21, -1.03, 53.16], [-12.53, -1.03, 50.9], [-8.03, -11.77, 50.72], [-15.58, -11.77, 48.55], [-11.09, -1.04, 48.64], [-12.52, -1.04, 46.42], [-8.02, -11.78, 46.42], [-15.54, -11.78, 44.24], [-11.04, -1.04, 44.24], [-12.52, -1.04, 42.05], [-8.02, -11.78, 42.05], [-15.54, -11.78, 39.87], [-11.04, -1.04, 39.87], [-12.52, -1.04, 37.69], [-8.02, -11.78, 37.69], [-15.56, -11.81, 35.54], [-11.09, -1.05, 35.45], [-12.49, -1.06, 33.18], [-8.02, -11.83, 33.41], [-15.93, -11.77, 31.62], [-11.17, -1.03, 30.91], [-9.99, -11.76, 52.42], [-5.18, -1.03, 53.16], [-6.5, -1.03, 50.9], [-14.06, -11.77, 50.72], [-9.55, -11.77, 48.55], [-5.05, -1.04, 48.64], [-6.49, -1.04, 46.42], [-14.06, -11.78, 46.42], [-9.51, -11.78, 44.24], [-5.01, -1.04, 44.24], [-6.49, -1.04, 42.05], [-14.06, -11.78, 42.05], [-9.51, -11.78, 39.87], [-5.01, -1.04, 39.87], [-6.49, -1.04, 37.69], [-14.06, -11.78, 37.69], [-9.56, -11.81, 35.56], [-5.05, -1.07, 35.46], [-6.46, -1.03, 33.2], [-14.04, -11.77, 33.37], [-9.88, -11.84, 31.64], [-5.16, -1.05, 30.92]], "relaxed_positions_A": [[-14.07, -12.17, 7.32], [-12.06, -8.79, 7.88], [-12.05, -1.55, 8.62], [-14.08, -5.15, 8.58], [-12.07, -11.18, 9.16], [-14.08, -8.05, 9.76], [-2.0, -1.14, 10.37], [-12.06, -4.76, 10.36], [-14.07, -10.43, 11.06], [-12.06, -7.06, 11.65], [-2.01, -3.83, 12.97], [-12.06, -0.46, 13.61], [-14.08, -6.16, 14.21], [-12.06, -9.83, 14.35], [-12.06, -2.9, 14.89], [-12.06, -12.61, 15.46], [-12.06, -5.69, 16.0], [-14.08, -9.36, 16.14], [-2.01, -2.17, 16.74], [-14.08, -11.69, 17.38], [-12.06, -8.46, 18.65], [-14.08, -5.09, 19.29], [-12.06, -10.79, 19.89], [-12.06, -1.57, 20.03], [-14.08, -7.53, 20.57], [-12.06, -4.36, 21.14], [-14.08, -10.32, 21.68], [-2.01, -1.1, 21.82], [-12.06, -6.8, 22.42], [-2.01, -3.43, 23.06], [-12.05, -0.23, 24.36], [-11.98, -9.72, 24.99], [-12.06, -2.52, 25.64], [-14.07, -6.27, 25.47], [-12.05, -12.15, 26.27], [-14.02, -8.97, 26.85], [-2.01, -2.04, 27.43], [-12.12, -5.68, 27.25], [-14.08, -11.37, 28.17], [-12.15, -7.9, 28.64], [-10.05, -12.17, 7.32], [-8.04, -8.79, 7.88], [-8.03, -1.55, 8.62], [-10.06, -5.15, 8.58], [-8.04, -11.18, 9.16], [-10.06, -8.05, 9.76], [-10.04, -1.14, 10.37], [-8.04, -4.76, 10.36], [-10.05, -10.43, 11.06], [-8.04, -7.06, 11.65], [-10.05, -3.83, 12.97], [-8.04, -0.46, 13.61], [-10.05, -6.16, 14.21], [-8.04, -9.83, 14.35], [-8.04, -2.9, 14.89], [-8.04, -12.61, 15.46], [-8.04, -5.69, 16.0], [-10.05, -9.36, 16.14], [-10.05, -2.17, 16.74], [-10.05, -11.69, 17.38], [-8.04, -8.46, 18.65], [-10.05, -5.09, 19.29], [-8.04, -10.79, 19.89], [-8.04, -1.57, 20.03], [-10.05, -7.53, 20.57], [-8.04, -4.36, 21.14], [-10.05, -10.32, 21.68], [-10.05, -1.1, 21.82], [-8.04, -6.8, 22.42], [-10.05, -3.43, 23.06], [-8.03, -0.17, 24.36], [-8.05, -9.7, 25.0], [-8.03, -2.51, 25.59], [-10.0, -6.23, 25.65], [-8.03, -12.15, 26.28], [-10.05, -8.97, 26.94], [-10.02, -2.06, 27.39], [-8.05, -5.72, 27.47], [-10.01, -11.43, 28.12], [-8.01, -7.95, 28.83], [-6.03, -12.17, 7.32], [-16.08, -8.79, 7.88], [-4.01, -1.55, 8.62], [-6.04, -5.15, 8.58], [-16.09, -11.18, 9.16], [-6.04, -8.05, 9.76], [-6.02, -1.14, 10.37], [-4.02, -4.76, 10.36], [-6.03, -10.43, 11.06], [-4.02, -7.06, 11.65], [-6.03, -3.83, 12.97], [-4.02, -0.46, 13.61], [-6.03, -6.16, 14.21], [-16.09, -9.83, 14.35], [-4.02, -2.9, 14.89], [-16.09, -12.61, 15.46], [-4.02, -5.69, 16.0], [-6.03, -9.36, 16.14], [-6.03, -2.17, 16.74], [-6.03, -11.69, 17.38], [-4.02, -8.46, 18.65], [-6.03, -5.09, 19.29], [-16.09, -10.79, 19.89], [-4.02, -1.57, 20.03], [-6.03, -7.53, 20.57], [-4.02, -4.36, 21.14], [-6.03, -10.32, 21.68], [-6.03, -1.1, 21.82], [-4.02, -6.8, 22.42], [-6.03, -3.43, 23.06], [-4.04, -0.21, 24.37], [-16.12, -9.74, 24.96], [-4.02, -2.52, 25.65], [-6.1, -6.2, 25.66], [-16.07, -12.16, 26.3], [-6.0, -9.06, 26.75], [-6.05, -2.08, 27.4], [-3.96, -5.68, 27.25], [-6.04, -11.43, 28.09], [-3.94, -7.92, 28.57], [-10.0, -3.17, 52.44], [-11.22, -5.31, 53.18], [-12.54, -5.32, 50.92], [-2.01, -3.17, 50.74], [-9.56, -3.18, 48.57], [-11.1, -5.32, 48.66], [-12.53, -5.33, 46.44], [-2.0, -3.18, 46.44], [-9.52, -3.18, 44.26], [-11.05, -5.33, 44.26], [-12.53, -5.33, 42.08], [-2.0, -3.18, 42.07], [-9.52, -3.18, 39.89], [-11.05, -5.33, 39.89], [-12.53, -5.33, 37.71], [-2.0, -3.18, 37.71], [-9.56, -3.18, 35.57], [-11.12, -5.31, 35.47], [-12.45, -5.36, 33.14], [-1.96, -3.21, 33.34], [-9.89, -3.14, 31.64], [-11.09, -5.29, 30.9], [-3.96, -3.17, 52.44], [-5.19, -5.31, 53.18], [-6.51, -5.32, 50.92], [-8.04, -3.17, 50.74], [-3.53, -3.18, 48.57], [-5.06, -5.32, 48.66], [-6.5, -5.33, 46.44], [-8.03, -3.18, 46.44], [-3.48, -3.18, 44.26], [-5.02, -5.33, 44.26], [-6.5, -5.33, 42.08], [-8.03, -3.18, 42.07], [-3.48, -3.18, 39.89], [-5.02, -5.33, 39.89], [-6.5, -5.33, 37.71], [-8.03, -3.18, 37.71], [-3.47, -3.19, 35.53], [-5.05, -5.31, 35.49], [-6.52, -5.33, 33.27], [-8.02, -3.15, 33.42], [-3.93, -3.2, 31.67], [-5.28, -5.27, 30.96], [-3.96, -7.46, 52.44], [-5.19, -9.61, 53.18], [-6.51, -9.61, 50.92], [-8.04, -7.46, 50.74], [-3.53, -7.47, 48.57], [-5.06, -9.62, 48.66], [-6.5, -9.62, 46.44], [-8.03, -7.48, 46.44], [-15.55, -7.48, 44.26], [-5.02, -9.62, 44.26], [-6.5, -9.62, 42.08], [-8.03, -7.48, 42.07], [-15.55, -7.48, 39.89], [-5.02, -9.62, 39.89], [-6.5, -9.62, 37.71], [-8.03, -7.48, 37.71], [-3.49, -7.44, 35.54], [-4.99, -9.62, 35.56], [-6.57, -9.62, 33.45], [-8.07, -7.45, 33.4], [-3.96, -7.42, 31.59], [-5.27, -9.66, 31.21], [-10.0, -7.46, 52.44], [-11.22, -9.61, 53.18], [-12.54, -9.61, 50.92], [-14.08, -7.46, 50.74], [-9.56, -7.47, 48.57], [-11.1, -9.62, 48.66], [-12.53, -9.62, 46.44], [-14.07, -7.48, 46.44], [-9.52, -7.48, 44.26], [-11.05, -9.62, 44.26], [-12.53, -9.62, 42.08], [-14.07, -7.48, 42.07], [-9.52, -7.48, 39.89], [-11.05, -9.62, 39.89], [-12.53, -9.62, 37.71], [-14.07, -7.48, 37.71], [-9.57, -7.44, 35.56], [-11.06, -9.62, 35.54], [-12.56, -9.57, 33.36], [-14.09, -7.43, 33.34], [-9.65, -7.45, 31.3], [-11.13, -9.64, 31.2], [-16.03, -11.75, 52.44], [-11.22, -1.02, 53.18], [-12.54, -1.02, 50.92], [-8.04, -11.76, 50.74], [-15.59, -11.76, 48.57], [-11.1, -1.03, 48.66], [-12.53, -1.03, 46.44], [-8.03, -11.77, 46.44], [-15.55, -11.77, 44.26], [-11.05, -1.03, 44.26], [-12.53, -1.03, 42.08], [-8.03, -11.77, 42.07], [-15.55, -11.77, 39.89], [-11.05, -1.03, 39.89], [-12.53, -1.03, 37.71], [-8.03, -11.77, 37.71], [-15.57, -11.81, 35.55], [-11.1, -1.04, 35.48], [-12.49, -1.06, 33.19], [-8.02, -11.83, 33.44], [-15.93, -11.77, 31.62], [-11.17, -1.03, 30.91], [-10.0, -11.75, 52.44], [-5.19, -1.02, 53.18], [-6.51, -1.02, 50.92], [-14.08, -11.76, 50.74], [-9.56, -11.76, 48.57], [-5.06, -1.03, 48.66], [-6.5, -1.03, 46.44], [-14.07, -11.77, 46.44], [-9.52, -11.77, 44.26], [-5.02, -1.03, 44.26], [-6.5, -1.03, 42.08], [-14.07, -11.77, 42.07], [-9.52, -11.77, 39.89], [-5.02, -1.03, 39.89], [-6.5, -1.03, 37.71], [-14.07, -11.77, 37.71], [-9.57, -11.8, 35.58], [-5.05, -1.07, 35.49], [-6.47, -1.02, 33.23], [-14.05, -11.77, 33.39], [-9.89, -11.84, 31.66], [-5.17, -1.05, 30.94]], "largest_force_eV_per_A": 0.022}, "run_times": ["structure search with the learned potential PET-MAD and D3 (252 atoms): 379 s on 16 vCPUs (AMD EPYC).", "r²SCAN+rVV10 potentials and edges of a bulk crystal in our DFT code, 2 runs (2 to 10 atoms): 6 s each on 16 vCPUs (AMD EPYC, Intel Xeon).", "HSE06 band edges of a bulk crystal in our DFT code, 2 runs (2 to 10 atoms): 11 to 19 s each on 16 vCPUs (AMD EPYC, Intel Xeon).", "r²SCAN+rVV10 relaxation of a slab in our DFT code (252 atoms): 969 s on 60 vCPUs (AMD EPYC).", "r²SCAN+rVV10 single point of a slab in our DFT code (252 atoms): 496 s on 60 vCPUs (Intel Xeon).", "r²SCAN+rVV10 relaxation of a slab in our DFT code, 2 runs (120 to 132 atoms): 378 to 401 s each on 16 vCPUs (AMD EPYC, Intel Xeon).", "r²SCAN+rVV10 single point of a slab in our DFT code, 2 runs (120 to 132 atoms): 104 to 304 s each on 16 vCPUs (AMD EPYC, Intel Xeon).", "r²SCAN+rVV10 relaxation of a slab in our DFT code, with no result as it stopped with an error, 2 runs: 374 to 406 s each on 16 vCPUs (Intel Xeon).", "r²SCAN+rVV10 single point of a slab in our DFT code, with no result as it stopped with an error, 2 runs: 321 to 403 s each on 16 vCPUs (Intel Xeon)."]}